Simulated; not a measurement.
{"formula": "V3W2Si3", "space_group": "Ibam", "property": "orbital make-up of the electronic states", "method": {"name": "r²SCAN, with Löwdin's projections of the states", "program": "our DFT code", "known_error": "In our tests on 61 crystals, our DFT code and VASP agreed within 0.05 eV on a centre and 1 point on a share nine times in ten, but another choice of orbitals often changes a share by 10 to 60% of itself, and typically moves a centre by 0.1 eV, or by 0.3 for an early metal's d and 0.7 for a metal's p."}, "notes": ["Our DFT code projects the states on free atoms' orbitals, made orthogonal by Löwdin's method, and our own script averages over energy, so counts and shares are approximate.", "A shell's centre is the mean energy of the middle 80% of its filled states, over all its element's atoms, and its marks are the means around their 10% and 90% points. Its count includes its share of the bonds, so a formally empty shell has one too.", "Energies are from the Fermi level, and states are counted down to −17 eV. A shell may have gaps between its marks, so its centre is a mean and needn't be a level. Weight in a distant band can pull a mark far out, and the centre too.", "Densities of states are of both spins, and are converged to about 5%, except beside narrow peaks and in dips. Those at the Fermi level are averaged over about 0.1 eV, so beside a steep edge they take in its tail.", "The rest of the states lies in shells that aren't named, such as most elements' outer s, or in no orbital, as between the atoms. Most metals' empty p shells aren't projected on, so their neighbours' counts and shares take in part of that weight.", "These states are calculated without spin–orbit coupling, which would split W 5d."], "structure": {"cell": {"a": 9.448, "b": 9.516, "c": 4.766}, "sites": [["V", "4a", 0, 0, 0.25], ["V", "8j", 0.0753, 0.2761, 0], ["W", "8j", 0.2257, 0.5775, 0], ["Si", "4b", 0.5, 0, 0.25], ["Si", "8j", 0.1621, 0.8333, 0]], "relaxed_in": "r²SCAN", "starting_structure": "a guess, made by putting other elements into another crystal's structure, and relaxing or resizing it with learned potentials"}, "values": {"filled_shells": {"V 3d": {"electrons_per_atom": 4.0, "centre_eV": -2.03, "lower_mark_eV": -4.9, "upper_mark_eV": -0.4}, "W 5d": {"electrons_per_atom": 5.2, "centre_eV": -3.18, "lower_mark_eV": -6.7, "upper_mark_eV": -0.9}, "Si 3p": {"electrons_per_atom": 3.0, "centre_eV": -4.35, "lower_mark_eV": -7.5, "upper_mark_eV": -2.0}}, "states_at_the_fermi_level_per_eV_per_atom": 0.65, "mean_states_per_eV_per_atom_in_ranges_from_the_fermi_level": {"−1.5 to 0 eV": 0.65, "−0.3 to 0 eV": 0.56, "0 to 0.3 eV": 0.67, "0 to 1.5 eV": 0.81}, "shares_at_the_fermi_level_percent": {"V 3d": 63, "W 5d": 25, "Si 3p": 6, "the rest": 6}, "states_at_the_fermi_level_per_eV_per_atom_of_its_element": {"V 3d": 1.1, "W 5d": 0.65, "Si 3p": 0.1}}, "ground_state": {"method": "r²SCAN", "program": "our DFT code", "energy_above_hull_meV_per_atom": 0, "magnetic_order": "none"}, "notes_on_the_results": {"notes": ["Within 1.5 eV of the Fermi level the density of states, per eV and atom and averaged over about 0.1 eV, is highest (1.08) at +1.10 eV. Within 1.5 eV of the Fermi level it is lowest (0.47) at −0.35 eV."]}, "run_times": {"this_property": ["Our DFT code, r²SCAN single point with density of states (16 atoms, 8×8×8 k-mesh, 16×16×16 k-mesh for the density of states): 87 s on 16 vCPUs (AMD EPYC)."]}}